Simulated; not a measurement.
{"formula": "Ac2CrO6", "space_group": "C2/c", "property": "Bader charges", "method": {"name": "r²SCAN, with Bader's analysis of the density", "program": "our DFT code", "known_error": "In our tests on over 100 crystals, our DFT code's and VASP's mean charges of an element differed by 0.01 e in the median, and by about 0.3 e at most, in perchlorates, where our DFT code's match a calculation with all the electrons."}, "notes": ["Sites are numbered by element in the order of the structure's list, and are given only where an element's atoms differ by 0.05 e or more.", "A Bader charge is not an oxidation state: in a salt it's usually smaller, and in an alloy it also counts how the atoms share the space.", "Our own script averages the atoms' charges, and gives any maximum of the density on a bond between two like atoms of a non-metal or metalloid to those atoms.", "The values leave out spin–orbit coupling.", "The remaining notes are on the crystal's structure and ground state.", "The gap in r²SCAN is typically 20 to 30% too narrow, by our tests."], "values": {"mean_charges_e": {"Cr": 2.18, "Ac": 2.31, "O": -1.13}, "charges_of_unlike_sites_e": {"O1": -0.99, "O2": -0.98, "O3": -1.43}, "mean_basin_volumes_Å3": {"Cr": 7.0, "Ac": 21.7, "O": 14.9}}, "structure": {"cell": {"a": 15.044, "b": 4.475, "c": 8.673, "beta": 106.89}, "sites": [["Cr", "4e", 0, 0.0433, 0.25], ["Ac", "8f", 0.167, 0.4921, 0.0836], ["O", "8f", 0.0016, 0.2606, 0.4038], ["O", "8f", 0.094, 0.1619, 0.7946], ["O", "8f", 0.245, 0.0162, 0.6223]], "relaxed_in": "r²SCAN", "starting_structure": "a guess, made by putting other elements into another crystal's structure, and relaxing or resizing it with learned potentials"}, "ground_state": {"method": "r²SCAN", "program": "our DFT code", "energy_above_hull_meV_per_atom": 0, "magnetic_order": "none"}, "run_times": {"this_property": ["Our DFT code, r²SCAN single point with Bader charges (18 atoms, 144 k-points): 23 s on 16 vCPUs (Intel Xeon)."]}}